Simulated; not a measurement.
{"series": "Ordered monolayers: R = 11-aminoundecyl; bare rutile SnO₂(110); 4.66 molecules per nm²", "what_changes": "the head", "about": "These values are gathered from the members' own records, and the series may have further members that aren't given here. A pair of members is compared in the methods that have both. The methods disagree on it if two put it in opposite orders, each by more than any stated margin, and it's otherwise too close to tell if one is within that margin. Signs are counted likewise. A percentage is null where the mean size is within the margin. Agreement between methods doesn't show that they're right.", "quantities": [{"quantity": "the energy of the equation, per molecule, in eV", "methods_and_checks": ["Plane-wave PAW DFT in VASP 6.6.1, at 0 K with no vibrations. rev-vdW-DF2 relaxed the structures, and r²SCAN+rVV10, optB88-vdW and BEEF-vdW are single points on those. These calculations missed our marks against measured monolayers, as their changes of work function are off by 69 to 87%, mostly too negative, and their energies are unchecked. A second, harder search of 55 random layers found a packing over 0.1 eV lower for 3 of them, by up to 0.3 eV (16%). It moved their changes of work function, which depend strongly on the packing, by about 0.14 eV (12%) on average, and by up to 1.6 eV."], "members": [{"member": "R–COOH → RCOO* + H*", "note": "Not every molecule has a bond to the face, going by distances. Protons moved as it relaxed. In each cell the molecules have given 1 to the face, where by the equation they give 2. The values are of the relaxed structure.", "rev-vdW-DF2": -2.77, "r²SCAN+rVV10": -3.04, "optB88-vdW": -3.28, "BEEF-vdW": -2.23}, {"member": "R–PO(OH)₂ → RPO₃H* + H*", "note": "Not every molecule has a bond to the face, going by distances. A proton has passed between the cell's heads, which hold 0 and 2 acidic H, so the equation gives only their average form.", "rev-vdW-DF2": -3.52, "r²SCAN+rVV10": -3.85, "optB88-vdW": -4.05, "BEEF-vdW": -2.8}, {"member": "R–SH → RS* + H*", "note": "The layer closes the slab's gap, so electrons pass between the molecules and the slab. These functionals' gaps are too small, so the change of work function may be far off: for a thiol on SnO₂ that transfer made about 1 eV (40%) of it.", "rev-vdW-DF2": -2.16, "r²SCAN+rVV10": -2.29, "optB88-vdW": -2.59, "BEEF-vdW": -1.65}], "agreement": {"margin": 0.1, "all methods": {"on_each_member's_sign": {"agree": 3, "disagree": 0}, "on_each_pair's_order": {"agree": 3, "disagree": 0}}, "r²SCAN+rVV10 against rev-vdW-DF2": {"on_each_member's_sign": {"agree": 3, "disagree": 0}, "on_each_pair's_order": {"agree": 3, "disagree": 0}, "mean_difference": -0.243, "mean_absolute_difference_as_percent_of_the_mean_size": 8.6, "mean_absolute_difference_in_changes_between_members_as_percent_of_their_mean_size": 14.7}, "optB88-vdW against rev-vdW-DF2": {"on_each_member's_sign": {"agree": 3, "disagree": 0}, "on_each_pair's_order": {"agree": 3, "disagree": 0}, "mean_difference": -0.49, "mean_absolute_difference_as_percent_of_the_mean_size": 17.4, "mean_absolute_difference_in_changes_between_members_as_percent_of_their_mean_size": 7.4}, "BEEF-vdW against rev-vdW-DF2": {"on_each_member's_sign": {"agree": 3, "disagree": 0}, "on_each_pair's_order": {"agree": 3, "disagree": 0}, "mean_difference": 0.59, "mean_absolute_difference_as_percent_of_the_mean_size": 20.9, "mean_absolute_difference_in_changes_between_members_as_percent_of_their_mean_size": 15.4}}}, {"quantity": "the change of work function, in eV", "methods_and_checks": ["Plane-wave PAW DFT in VASP 6.6.1, at 0 K with no vibrations. rev-vdW-DF2 relaxed the structures, and r²SCAN+rVV10, optB88-vdW and BEEF-vdW are single points on those. These calculations missed our marks against measured monolayers, as their changes of work function are off by 69 to 87%, mostly too negative, and their energies are unchecked. A second, harder search of 55 random layers found a packing over 0.1 eV lower for 3 of them, by up to 0.3 eV (16%). It moved their changes of work function, which depend strongly on the packing, by about 0.14 eV (12%) on average, and by up to 1.6 eV."], "members": [{"member": "R–COOH → RCOO* + H*", "note": "Not every molecule has a bond to the face, going by distances. Protons moved as it relaxed. In each cell the molecules have given 1 to the face, where by the equation they give 2. The values are of the relaxed structure.", "rev-vdW-DF2": -3.23, "r²SCAN+rVV10": -3.32, "optB88-vdW": -3.22, "BEEF-vdW": -3.13}, {"member": "R–PO(OH)₂ → RPO₃H* + H*", "note": "Not every molecule has a bond to the face, going by distances. A proton has passed between the cell's heads, which hold 0 and 2 acidic H, so the equation gives only their average form.", "rev-vdW-DF2": -1.77, "r²SCAN+rVV10": -1.75, "optB88-vdW": -1.75, "BEEF-vdW": -1.62}, {"member": "R–SH → RS* + H*", "note": "The layer closes the slab's gap, so electrons pass between the molecules and the slab. These functionals' gaps are too small, so the change of work function may be far off: for a thiol on SnO₂ that transfer made about 1 eV (40%) of it.", "rev-vdW-DF2": -2.78, "r²SCAN+rVV10": -2.47, "optB88-vdW": -2.78, "BEEF-vdW": -2.61}], "agreement": {"margin": 0.3, "all methods": {"on_each_member's_sign": {"agree": 3, "disagree": 0}, "on_each_pair's_order": {"agree": 3, "disagree": 0}}, "r²SCAN+rVV10 against rev-vdW-DF2": {"on_each_member's_sign": {"agree": 3, "disagree": 0}, "on_each_pair's_order": {"agree": 3, "disagree": 0}, "mean_difference": 0.08, "mean_absolute_difference_as_percent_of_the_mean_size": 5.4, "mean_absolute_difference_in_changes_between_members_as_percent_of_their_mean_size": 27.4}, "optB88-vdW against rev-vdW-DF2": {"on_each_member's_sign": {"agree": 3, "disagree": 0}, "on_each_pair's_order": {"agree": 3, "disagree": 0}, "mean_difference": 0.01, "mean_absolute_difference_as_percent_of_the_mean_size": 0.4, "mean_absolute_difference_in_changes_between_members_as_percent_of_their_mean_size": 1.4}, "BEEF-vdW against rev-vdW-DF2": {"on_each_member's_sign": {"agree": 3, "disagree": 0}, "on_each_pair's_order": {"agree": 3, "disagree": 0}, "mean_difference": 0.14, "mean_absolute_difference_as_percent_of_the_mean_size": 5.4, "mean_absolute_difference_in_changes_between_members_as_percent_of_their_mean_size": 4.8}}}]}